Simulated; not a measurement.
{"property": "nucleation of a metal on a surface: a small cluster, flat against heaped", "metal": "W", "atoms": 4, "substrate": "bare hexagonal La₂O₃(0001)", "series": ["W clusters on bare hexagonal La₂O₃(0001), by the number of atoms", "Clusters of 4 atoms on bare hexagonal La₂O₃(0001), by the metal", "Clusters of 4 W atoms, by the substrate"], "slab": "The slab was cut from the bulk crystal, with 2 layers of five planes, of which the lowest is held. Its back is bare and relaxed. Its cell has 90 atoms.", "method": "Plane-wave PAW DFT, with a dipole correction, a 2×2 k-mesh and 0.03 eV of Gaussian smearing, from which the energies are extrapolated to none. r²SCAN+rVV10 (cutoff 570 eV) chose the structures. PBEsol (510 eV) and rev-vdW-DF2 (510 eV) relaxed those again wherever they give a value, with no wider search. All are on r²SCAN+rVV10's lattice. HSE06+D3(BJ) (510 eV) gives single points on r²SCAN+rVV10's structures. In the DFT code each final energy had a search for lower electronic states with collinear spins, which doesn't try every magnetic order. There is no spin–orbit, zero-point or thermal term, and no vibrations were calculated. The free atom is in each method's lowest state, which needn't be the real atom's.", "search": "The learned potentials PET-MAD-S v1.6.0 and PET-OMat-S v1.0.0 (with D3) and a third one relaxed 450 random, grown and altered starts, and any that split or came within 4.3 Å of its periodic image was dropped. r²SCAN+rVV10 at 450 eV on a 1×1 k-mesh shifted off Γ began to relax 20 of their low structures, and went on with 7, of which 2 had the full settings. A potential also chose some of the relaxations' steps, but every structure here ends on DFT's own forces (at most 0.06 eV/Å, or 0.08 in the other relaxed methods).", "definitions": "A cluster is heaped if an atom sits on top of others, or stands over 1.2 Å above one and clearly further from the slab, so an upright one counts. Any other is called flat, and can be tilted, puckered or even three-dimensional. Either may be a saddle. One under which a bond of the slab has parted counts apart, as reacted. Reactions, alloying and defects weren't searched for. But for their difference, the energies are of the lower of flat and heaped, and a positive binding is a gain.", "known_errors": "This method missed our own marks against measurements. In r²SCAN+rVV10, dimers' binding on metals had a median error of 47% (0.09 eV; always guessing the measured median gives 34%), too strong in 6 of 14, with the right sign in 10 of 11 changes over 0.1 eV. Lone atoms' binding, nearly all on metals, had a median error of 26% (0.53 eV; always guessing the measured median gives 15%), too strong in 21 of 26, with the right sign in 48 of 62 changes over 0.1 eV. Whether the flat cluster of six is the lower gave the observed wetting in 50 of 59 pairs, and wrongly said 'wets' in 9 and 'does not wet' in 0, while guessing that metals alone are wetted gets 50. No nitride, silica or passivated face was among these. A search of twice the effort from another seed, on 25 random pairs of this sort, ended over 0.1 eV lower for 8 of 129 structures and as much higher for 1 (by at most 1.2 eV, or 11% of that one's binding against free atoms). It found 6 forms that the first hadn't, and missed 3. With a denser mesh (and a metal one layer thicker) or a wider sheet, the binding per atom of 12 clusters of four against free atoms moved by at most 0.09 eV (2%). Heaped less flat moved by at most 0.11 eV (10% of its mean size), but for one case whose new search missed the lowest heap, by 2.0 eV.", "doubts": ["Some of these results are doubtful; see the notes after them."], "energies_eV": {"heaped less flat, for the whole cluster (positive if flat is lower)": {"r²SCAN+rVV10": 0.78, "rev-vdW-DF2": 0.7, "HSE06+D3(BJ)": 0.84}, "binding per atom, against lone adatoms": {"r²SCAN+rVV10": 2.74, "rev-vdW-DF2": 2.6, "HSE06+D3(BJ)": 2.66}, "binding of the last atom, against a lone adatom": {"r²SCAN+rVV10": 3.79, "rev-vdW-DF2": 3.65}, "energy per atom over the bulk metal": {"r²SCAN+rVV10": 3.44, "rev-vdW-DF2": 3.25}, "binding per atom, against free atoms": {"r²SCAN+rVV10": 4.91, "rev-vdW-DF2": 5.48, "HSE06+D3(BJ)": 4.86}, "binding against two clusters, of 2 and 2 atoms": {"r²SCAN+rVV10": 4.77, "rev-vdW-DF2": 4.22, "HSE06+D3(BJ)": 4.86}}, "agreement_on_the_sign": {"heaped less flat, for the whole cluster (positive if flat is lower)": "all 3 methods agree", "binding per atom, against lone adatoms": "all 3 methods agree"}, "changes_of_form": ["In PBEsol the flat cluster reacted with the surface."], "structures_in_r²SCAN+rVV10": {"surface_cell_ang": [[11.79, 0.0], [-5.89, 10.21]], "flat": {"shape": "planar", "raised_atoms": 0, "distances_between_neighbours_ang": [2.37, 2.37, 2.42, 2.42, 2.76], "each_atom's_nearest_in_the_slab_ang": ["O 2.12", "O 1.99", "O 1.99", "O 2.09"], "heights_over_the_clean_slab's_highest_atom_but_H_ang": [1.98, 1.82, 1.82, 1.89], "largest_move_of_a_slab_atom_but_H_ang": 0.48, "bader_charge_e": 0.55, "atoms'_Hirshfeld_moments_muB": [-0.5, 0.7, 0.7, 0.8], "moment_of_the_cell_muB": 2.0, "highest_filled_and_lowest_empty_level_on_the_mesh_from_the_vacuum_eV": [-4.21, -3.43], "binding_within_the_cluster_lifted_off_and_frozen_eV": 12.79, "binding_of_that_frozen_cluster_to_the_slab_eV": 6.86, "distance_to_its_periodic_image_ang": 8.6, "atoms_from_its_middle_ang": ["W -1.68 -0.97 0.10", "W 0.68 -1.20 -0.06", "W -0.70 1.19 -0.05", "W 1.71 0.98 0.01"], "nearest_slab_atoms_ang": ["O -1.18 1.91 -1.85", "O 1.06 -1.97 -1.86", "O 3.04 1.76 -1.40", "O -2.95 -1.70 -1.43", "La 0.93 0.54 -2.72", "La -1.03 -2.86 -2.45", "La -3.00 0.54 -2.45"]}, "heaped": {"shape": "three-dimensional", "raised_atoms": 1, "distances_between_neighbours_ang": [2.44, 2.45, 2.46, 2.46, 2.46, 2.47], "each_atom's_nearest_in_the_slab_ang": ["O 2.02", "O 2.02", "O 2.02", "O 4.46"], "heights_over_the_clean_slab's_highest_atom_but_H_ang": [2.03, 2.04, 2.03, 4.03], "largest_move_of_a_slab_atom_but_H_ang": 0.31, "bader_charge_e": 0.37, "atoms'_Hirshfeld_moments_muB": [-0.1, -0.1, 0.0, -0.2], "moment_of_the_cell_muB": 0.0, "highest_filled_and_lowest_empty_level_on_the_mesh_from_the_vacuum_eV": [-3.81, -3.21], "binding_within_the_cluster_lifted_off_and_frozen_eV": 12.99, "binding_of_that_frozen_cluster_to_the_slab_eV": 5.89, "distance_to_its_periodic_image_ang": 9.3, "atoms_from_its_middle_ang": ["W -1.24 -0.70 -0.50", "W 1.23 -0.71 -0.50", "W 0.00 1.42 -0.50", "W 0.00 -0.01 1.50"], "nearest_slab_atoms_ang": ["O -0.01 2.43 -2.25", "O -2.09 -1.18 -2.27", "O 2.06 -1.18 -2.28", "La 2.00 1.19 -3.14", "La -0.01 -2.30 -3.14", "La -2.02 1.18 -3.14"]}}, "states_in_HSE06+D3(BJ)": {"flat": {"moment_of_the_cell_muB": 2.0, "highest_filled_and_lowest_empty_level_on_the_mesh_from_the_vacuum_eV": [-4.33, -3.16]}, "heaped": {"moment_of_the_cell_muB": 0.0, "highest_filled_and_lowest_empty_level_on_the_mesh_from_the_vacuum_eV": [-3.77, -2.78]}, "clean slab": {"band_edges_from_the_vacuum_on_a_3x3_mesh_through_Gamma_eV": [-6.39, -1.05]}, "D3's_part_of_heaped_less_flat_which_can_jump_with_coordination_eV": 0.36}, "lone_adatom": {"binding_against_the_free_atom_eV": {"r²SCAN+rVV10": 2.17, "PBEsol": 3.19, "rev-vdW-DF2": 2.88, "HSE06+D3(BJ)": 2.21}, "in_r²SCAN+rVV10": {"each_atom's_nearest_in_the_slab_ang": ["O 1.89, O 1.89"], "heights_over_the_clean_slab's_highest_atom_but_H_ang": [1.25], "largest_move_of_a_slab_atom_but_H_ang": 0.7, "bader_charge_e": 0.47, "atoms'_Hirshfeld_moments_muB": [0.0], "moment_of_the_cell_muB": 0.0, "highest_filled_and_lowest_empty_level_on_the_mesh_from_the_vacuum_eV": [-3.32, -2.11]}}, "free_atom's_unpaired_electrons": {"r²SCAN+rVV10": 6.0, "PBEsol": 6.0, "rev-vdW-DF2": 6.0, "HSE06+D3(BJ)": 6.0}, "bulk_metal_cohesive_energy_eV": {"r²SCAN+rVV10": 8.35, "PBEsol": 9.14, "rev-vdW-DF2": 8.73}, "clean_slab_in_r²SCAN+rVV10": {"band_edges_from_the_vacuum_on_a_3x3_mesh_through_Gamma_eV": [-5.77, -1.35]}, "other_runs": "Those of the lone adatom, the clean slab and the other references are in this pair's record of two atoms, and each smaller cluster's in its own.", "notes_on_the_results": {"doubts": ["The program questioned the state or energy of the flat cluster in HSE06+D3(BJ) (dispersion_reference_change)."]}, "run_times": ["relaxations with a learned potential, and not DFT, 5 runs (94 atoms): 1 to 12 s each on one shared H100.", "search for a cluster's structures on the learned potential PET-MAD-S v1.6.0 (94 atoms): 574 s on 8 vCPUs (AMD EPYC).", "search for a cluster's structures on the learned potential PET-OMat-S v1.0.0 (94 atoms): 477 s on 8 vCPUs (AMD EPYC).", "r²SCAN+rVV10 points of a first look at a cluster, in the DFT code, 9 runs (94 atoms): 610 to 1,429 s each on 8 vCPUs (AMD EPYC 9755, Intel Xeon).", "r²SCAN+rVV10 points of a first look at a cluster (first steps chosen on PET-OMat-S v1.0.0, corrected to them), in the DFT code, 7 runs (94 atoms): 841 to 1,601 s each on 8 vCPUs (AMD EPYC, AMD EPYC 9755, Intel Xeon).", "r²SCAN+rVV10 points of a first look at a cluster (first steps chosen on PET-MAD-S v1.6.0, corrected to them), in the DFT code, 4 runs (94 atoms): 563 to 1,487 s each on 8 vCPUs (AMD EPYC, AMD EPYC 9755).", "r²SCAN+rVV10 points that relax a cluster, in the DFT code (94 atoms): 367 s on 8 vCPUs (Intel Xeon).", "r²SCAN+rVV10 points that relax a cluster (first steps chosen on PET-OMat-S v1.0.0, corrected to them), in the DFT code, 5 runs (94 atoms): 491 to 2,641 s each on 8 vCPUs (AMD EPYC, AMD EPYC 9755, Intel Xeon).", "r²SCAN+rVV10 points that relax a cluster (first steps chosen on PET-MAD-S v1.6.0, corrected to them), in the DFT code (94 atoms): 902 s on 8 vCPUs (Intel Xeon).", "r²SCAN+rVV10 points that relax a cluster, with the search for lower states, in the DFT code (94 atoms): 1,497 s on 16 vCPUs (Intel Xeon).", "r²SCAN+rVV10 points that relax a cluster, with the search for lower states (first steps chosen on PET-OMat-S v1.0.0, corrected to them), in the DFT code (94 atoms): 2,793 s on 16 vCPUs (AMD EPYC).", "PBEsol points that relax a cluster, with the search for lower states, in the DFT code (94 atoms): 1,293 s on 16 vCPUs (AMD EPYC).", "rev-vdW-DF2 points that relax a cluster, with the search for lower states, in the DFT code, 2 runs (94 atoms): 1,115 to 2,006 s each on 16 vCPUs (Intel Xeon).", "HSE06+D3(BJ) single point of a cluster on its slab, with the search for lower states, in the DFT code, 2 runs (94 atoms): 132 to 243 s each on one H100.", "r²SCAN+rVV10 single points of a cluster lifted off its slab, with the search for lower states, in the DFT code, 2 runs (4 atoms): 365 to 524 s each on 8 vCPUs (AMD EPYC, Intel Xeon).", "PBEsol points that relax a cluster, with the search for lower states (first steps chosen on PET-OMat-S v1.0.0, corrected to them), in the DFT code (94 atoms): 834 s on 16 vCPUs (AMD EPYC).", "rev-vdW-DF2 points that relax a cluster, with the search for lower states (first steps chosen on PET-OMat-S v1.0.0, corrected to them), in the DFT code (94 atoms): 1,564 s on 16 vCPUs (AMD EPYC)."]}